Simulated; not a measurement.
{"material": "amorphous Si₄₅Y₃₉Ta₁₆ oxynitride with 25% N", "family": "silicate, aluminate and oxynitride glasses", "design": {"Al": 0, "Mg": 0, "Sr": 0, "La": 0, "Y": 39, "Sc": 0, "Ta": 16, "Ti": 0, "nitrogen": 25}, "nominal_atomic_percent": {"Si": 16.82, "Y": 14.58, "Ta": 5.98, "O": 46.97, "N": 15.66}, "method": "One small cell of this glass, which a learned potential quenched from the melt. r²SCAN in the DFT code relaxed the atoms without spin, in a cell whose volume the potential had set, and HSE06 was run on the result. A gap lies between a cell's highest filled and lowest empty levels at Γ, so tail and defect states count. The formation energy is from the elements' crystals and O₂ and N₂ molecules, with no correction. The quench is many orders of magnitude faster than any real melt's, and the glass has no hydrogen or pores, so a deposited film may be denser or lighter. This composition may crystallise, unmix or lose nitrogen when it is really melted.", "check_against_measurements": "None of these values has been checked against measurements.", "atoms_in_the_cell": {"N": 13, "O": 39, "Si": 14, "Ta": 5, "Y": 12}, "shows_crystalline_order": false, "formation_energy_ev_per_atom": -2.754, "r2scan_gap_ev": 3.358, "hse06_gap_ev": 4.307, "relaxation": {"converged": true, "steps": 6, "energy_change_ev": -0.169, "largest_force_left_ev_per_angstrom": 0.057}, "structure_from_the_learned_potential": {"cubic_cell_side_angstrom": 10.368, "positions_angstrom": {"N": [[9.644, 0.85, 8.487], [1.019, 0.294, 0.821], [8.323, 2.918, 1.962], [6.199, 6.541, 8.71], [7.477, 5.257, 1.286], [8.064, 10.087, 2.227], [6.662, 0.996, 7.664], [9.513, 7.675, 5.997], [7.889, 2.953, 5.686], [10.195, 6.016, 8.689], [5.722, 9.174, 3.676], [2.381, 5.259, 10.317], [6.412, 7.764, 6.063]], "O": [[9.656, 3.726, 9.724], [7.701, 0.238, 10.017], [9.268, 8.622, 0.049], [6.666, 8.253, 0.537], [4.843, 8.969, 9.0], [8.265, 4.926, 3.88], [8.022, 9.703, 4.965], [5.266, 3.272, 0.32], [1.509, 7.97, 7.473], [0.24, 8.054, 2.532], [10.0, 4.988, 5.717], [0.306, 2.566, 3.5], [4.07, 9.404, 5.842], [7.594, 5.51, 6.519], [0.697, 10.346, 3.897], [5.241, 4.717, 2.788], [3.328, 0.913, 9.939], [4.999, 2.258, 5.547], [6.09, 1.933, 2.991], [6.761, 3.823, 8.427], [1.947, 5.119, 7.403], [4.94, 5.25, 6.737], [8.134, 9.148, 7.695], [2.801, 6.332, 2.381], [2.959, 1.879, 2.127], [1.226, 2.792, 7.86], [7.835, 7.58, 3.306], [2.757, 4.702, 4.286], [10.238, 5.079, 2.243], [4.299, 2.78, 7.918], [1.693, 7.034, 4.819], [2.471, 1.701, 4.96], [2.989, 9.382, 3.23], [1.746, 0.215, 7.513], [4.518, 6.923, 0.438], [2.076, 8.085, 0.548], [4.339, 7.033, 4.444], [1.404, 2.805, 0.312], [0.056, 1.378, 5.894]], "Si": [[2.935, 6.295, 4.043], [2.869, 6.671, 0.741], [8.042, 8.525, 6.189], [7.406, 9.15, 3.47], [8.429, 4.511, 5.505], [0.535, 1.354, 7.483], [8.022, 0.275, 8.362], [0.935, 1.495, 4.502], [6.185, 6.293, 6.984], [5.139, 8.406, 5.067], [8.704, 4.546, 2.236], [2.318, 1.446, 0.662], [7.98, 9.329, 0.698], [5.574, 7.772, 9.71]], "Ta": [[6.351, 2.672, 6.903], [1.031, 4.402, 9.125], [0.43, 6.462, 6.962], [1.438, 9.352, 2.203], [6.248, 3.472, 1.837]], "Y": [[4.24, 0.439, 8.088], [9.554, 1.758, 0.343], [1.851, 9.186, 5.662], [8.271, 1.605, 3.795], [1.811, 3.934, 2.311], [0.669, 9.071, 9.299], [9.807, 6.717, 3.913], [4.339, 0.863, 3.792], [4.68, 4.568, 9.076], [8.122, 5.295, 9.401], [6.001, 6.719, 2.388], [3.177, 3.58, 6.178]]}}, "structure_relaxed_by_dft": {"cubic_cell_side_angstrom": 10.368, "positions_angstrom": {"N": [[9.662, 0.845, 8.494], [1.018, 0.318, 0.848], [8.326, 2.87, 1.967], [6.179, 6.52, 8.7], [7.448, 5.206, 1.283], [8.072, 10.043, 2.217], [6.668, 0.992, 7.647], [9.484, 7.634, 6.005], [7.857, 2.949, 5.678], [10.213, 6.004, 8.654], [5.722, 9.178, 3.675], [2.377, 5.287, 10.314], [6.407, 7.747, 6.067]], "O": [[9.668, 3.733, 9.681], [7.681, 0.25, 10.002], [9.28, 8.653, 0.015], [6.682, 8.238, 0.508], [4.846, 8.966, 8.992], [8.245, 4.917, 3.875], [8.029, 9.674, 4.946], [5.235, 3.256, 0.373], [1.506, 7.988, 7.468], [0.2, 8.062, 2.538], [10.007, 4.975, 5.699], [0.345, 2.603, 3.494], [4.09, 9.405, 5.857], [7.611, 5.496, 6.548], [0.631, 0.008, 3.894], [5.244, 4.734, 2.817], [3.322, 0.941, 9.938], [4.984, 2.209, 5.564], [6.109, 1.933, 3.026], [6.781, 3.806, 8.444], [1.943, 5.111, 7.414], [4.956, 5.218, 6.725], [8.123, 9.157, 7.682], [2.794, 6.353, 2.387], [2.982, 1.912, 2.121], [1.245, 2.79, 7.865], [7.811, 7.545, 3.321], [2.744, 4.722, 4.292], [10.223, 5.063, 2.23], [4.33, 2.806, 7.915], [1.688, 7.046, 4.829], [2.465, 1.638, 4.971], [2.907, 9.403, 3.308], [1.745, 0.228, 7.518], [4.519, 6.919, 0.434], [2.097, 8.131, 0.578], [4.336, 7.034, 4.45], [1.406, 2.822, 0.314], [0.047, 1.43, 5.889]], "Si": [[2.928, 6.311, 4.054], [2.862, 6.699, 0.743], [8.042, 8.509, 6.183], [7.408, 9.127, 3.462], [8.436, 4.503, 5.506], [0.537, 1.373, 7.472], [8.031, 0.277, 8.358], [0.925, 1.508, 4.494], [6.189, 6.265, 6.972], [5.146, 8.4, 5.067], [8.695, 4.499, 2.243], [2.324, 1.466, 0.673], [7.975, 9.339, 0.673], [5.58, 7.764, 9.688]], "Ta": [[6.351, 2.672, 6.911], [1.043, 4.429, 9.096], [0.458, 6.467, 6.94], [1.39, 9.366, 2.229], [6.227, 3.475, 1.869]], "Y": [[4.262, 0.456, 8.112], [9.567, 1.791, 0.327], [1.895, 9.226, 5.646], [8.248, 1.578, 3.793], [1.825, 3.961, 2.288], [0.696, 9.111, 9.291], [9.786, 6.698, 3.913], [4.359, 0.854, 3.793], [4.724, 4.565, 9.096], [8.124, 5.289, 9.386], [6.012, 6.699, 2.374], [3.208, 3.541, 6.166]]}}, "run_times": ["a learned potential's quench at 7 K/ps in LAMMPS, 4 melts to a run, 4 runs (399 to 401 atoms): 2,726 to 4,546 s each on 4 vCPUs (AMD EPYC, Intel Xeon).", "a learned potential's quench of 6 small cells in LAMMPS (83 atoms): 291 s on 4 vCPUs (AMD EPYC).", "r²SCAN relaxation, 6 runs (83 atoms): 76 to 144 s each on 16 vCPUs (AMD EPYC, Intel Xeon).", "r²SCAN single point, 6 runs (83 atoms): 9 to 27 s each on 16 vCPUs (Intel Xeon).", "HSE06 single point, 6 runs (83 atoms): 15 to 53 s each on 16 vCPUs (AMD EPYC, Intel Xeon)."]}